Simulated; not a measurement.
{"series": "The (111) films of NiSi2 (fluorite) with both faces ending in Si that, as cut, lies 0.78 Å above the next layer, of Ni, with O on the upper face", "what_changes": "the thickness", "about": "These values are gathered from the members' own records, and the series may have further members that aren't given here. A pair of members is compared in the methods that have both. The methods disagree on it if two put it in opposite orders, each by more than any stated margin, and it's otherwise too close to tell if one is within that margin. Signs are counted likewise. A percentage is null where the mean size is within the margin. Agreement between methods doesn't show that they're right.", "quantities": [{"quantity": "the ballistic conductance per area along [10-1], in 1/(fΩ m²)", "methods_and_checks": ["Plane-wave DFT in VASP, for perfect, free-standing cuts through the crystal, relaxed in r²SCAN, and scaled to each other method's lattice. The cover has one atom in each repeat of the bare film, or 8.0 per nm². It's perfectly ordered, so it changes the bands but scatters nothing. Its atoms lie 3.8 Å apart, in rows that are 3.3 Å apart and run at 60° to [10-1] and 30° to [1-21]. Sizes are nominal. The ballistic conductance counts the open channels at 300 K, and isn't a resistivity. It hasn't been checked against measurements."], "members": [{"member": "0.62 nm, of Ni2OSi4", "note": "Of the bare film. It has moments in r²SCAN, unlike the bulk in these runs. r²SCAN tends to overestimate a metal's moments, so they may be too large or spurious. Of the bare film. Only r²SCAN's values are of a state with spin, as the other methods' final runs have none, which is part of their spread. Of the bare film. Of the bare film. In r²SCAN two starts ended in different states of the spins. ", "r²SCAN": 0.426, "PBEsol": 0.456, "RPBE": 0.463}, {"member": "1.24 nm, of Ni4OSi8", "r²SCAN": 0.418, "PBEsol": 0.444, "RPBE": 0.449}], "agreement": {"margin": 0.02, "all methods": {"on_each_member's_sign": {"agree": 2, "disagree": 0}, "on_each_pair's_order": {"agree": 0, "disagree": 0, "too_close_to_tell": 1}}, "PBEsol against r²SCAN": {"on_each_member's_sign": {"agree": 2, "disagree": 0}, "on_each_pair's_order": {"agree": 0, "disagree": 0, "too_close_to_tell": 1}, "mean_difference": 0.028, "mean_absolute_difference_as_percent_of_the_mean_size": 6.6, "mean_absolute_difference_in_changes_between_members_as_percent_of_their_mean_size": null}, "RPBE against r²SCAN": {"on_each_member's_sign": {"agree": 2, "disagree": 0}, "on_each_pair's_order": {"agree": 0, "disagree": 0, "too_close_to_tell": 1}, "mean_difference": 0.034, "mean_absolute_difference_as_percent_of_the_mean_size": 8.1, "mean_absolute_difference_in_changes_between_members_as_percent_of_their_mean_size": null}}}, {"quantity": "the ballistic conductance per area along [1-21], in 1/(fΩ m²)", "methods_and_checks": ["Plane-wave DFT in VASP, for perfect, free-standing cuts through the crystal, relaxed in r²SCAN, and scaled to each other method's lattice. The cover has one atom in each repeat of the bare film, or 8.0 per nm². It's perfectly ordered, so it changes the bands but scatters nothing. Its atoms lie 3.8 Å apart, in rows that are 3.3 Å apart and run at 60° to [10-1] and 30° to [1-21]. Sizes are nominal. The ballistic conductance counts the open channels at 300 K, and isn't a resistivity. It hasn't been checked against measurements."], "members": [{"member": "0.62 nm, of Ni2OSi4", "note": "Of the bare film. It has moments in r²SCAN, unlike the bulk in these runs. r²SCAN tends to overestimate a metal's moments, so they may be too large or spurious. Of the bare film. Only r²SCAN's values are of a state with spin, as the other methods' final runs have none, which is part of their spread. Of the bare film. Of the bare film. In r²SCAN two starts ended in different states of the spins. ", "r²SCAN": 0.384, "PBEsol": 0.401, "RPBE": 0.397}, {"member": "1.24 nm, of Ni4OSi8", "r²SCAN": 0.448, "PBEsol": 0.475, "RPBE": 0.48}], "agreement": {"margin": 0.02, "all methods": {"on_each_member's_sign": {"agree": 2, "disagree": 0}, "on_each_pair's_order": {"agree": 1, "disagree": 0}}, "PBEsol against r²SCAN": {"on_each_member's_sign": {"agree": 2, "disagree": 0}, "on_each_pair's_order": {"agree": 1, "disagree": 0}, "mean_difference": 0.022, "mean_absolute_difference_as_percent_of_the_mean_size": 5.3, "mean_absolute_difference_in_changes_between_members_as_percent_of_their_mean_size": 15.6}, "RPBE against r²SCAN": {"on_each_member's_sign": {"agree": 2, "disagree": 0}, "on_each_pair's_order": {"agree": 1, "disagree": 0}, "mean_difference": 0.0225, "mean_absolute_difference_as_percent_of_the_mean_size": 5.4, "mean_absolute_difference_in_changes_between_members_as_percent_of_their_mean_size": 29.7}}}, {"quantity": "the adsorption energy over half a molecule, in eV", "methods_and_checks": ["Plane-wave DFT in VASP, for perfect, free-standing cuts through the crystal, relaxed in r²SCAN, and scaled to each other method's lattice. The cover has one atom in each repeat of the bare film, or 8.0 per nm². It's perfectly ordered, so it changes the bands but scatters nothing. Its atoms lie 3.8 Å apart, in rows that are 3.3 Å apart and run at 60° to [10-1] and 30° to [1-21]. Sizes are nominal. The ballistic conductance counts the open channels at 300 K, and isn't a resistivity. It hasn't been checked against measurements."], "members": [{"member": "0.62 nm, of Ni2OSi4", "note": "Of the bare film. It has moments in r²SCAN, unlike the bulk in these runs. r²SCAN tends to overestimate a metal's moments, so they may be too large or spurious. Of the bare film. Only r²SCAN's values are of a state with spin, as the other methods' final runs have none, which is part of their spread. Of the bare film. Of the bare film. In r²SCAN two starts ended in different states of the spins. ", "r²SCAN": -2.44, "PBEsol": -2.43, "RPBE": -2.12}, {"member": "1.24 nm, of Ni4OSi8", "r²SCAN": -2.35, "PBEsol": -2.35, "RPBE": -2.06}], "agreement": {"margin": 0.03, "all methods": {"on_each_member's_sign": {"agree": 2, "disagree": 0}, "on_each_pair's_order": {"agree": 1, "disagree": 0}}, "PBEsol against r²SCAN": {"on_each_member's_sign": {"agree": 2, "disagree": 0}, "on_each_pair's_order": {"agree": 1, "disagree": 0}, "mean_difference": 0.005, "mean_absolute_difference_as_percent_of_the_mean_size": 0.2, "mean_absolute_difference_in_changes_between_members_as_percent_of_their_mean_size": 11.1}, "RPBE against r²SCAN": {"on_each_member's_sign": {"agree": 2, "disagree": 0}, "on_each_pair's_order": {"agree": 1, "disagree": 0}, "mean_difference": 0.305, "mean_absolute_difference_as_percent_of_the_mean_size": 12.7, "mean_absolute_difference_in_changes_between_members_as_percent_of_their_mean_size": 33.3}}}]}